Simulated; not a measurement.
{"reaction": "Ta((CH3)3CN)(N(CH3)2)3 + AlH3 → TaH((CH3)3CN)(N(CH3)2)2 + AlH2(N(CH3)2)", "what": "Exchange of ligands in the gas: N(CH3)2 on Ta changes places with H on the Al of AlH3.", "abbreviations": {"(CH3)3CN": "tert-butylimido, bound by N"}, "about": "One reaction of two uncharged molecules in the gas. The first is a precursor for atomic layer or chemical vapour deposition, a fragment of one or the product of its earlier exchanges, and the other a co-reactant, etchant, by-product or radical that it may meet. Such reactions run where doses overlap, and are only analogues of those on a surface. The reaction was listed by rule, so the same pair may react faster in another way, and its molecules may never have been made. Each is taken as a monomer, though some, such as BH3 and many of Al's, dimerise. Formulas show which atoms are joined, and no multiple bonds.", "method": {"program": "PySCF 2.15.1, in Gaussian basis sets with density fitting. Elements beyond Kr have scalar-relativistic core potentials, and lighter ones no relativity.", "search": "The learned potential OrbMol-v2 searched each molecule's shapes, conformers and spins. It sought the path from random guesses with the bonds half made, and by drawing the free molecules together, and followed each saddle down on both sides. Isomers of one complex are taken to interconvert freely.", "structures": "The lowest few forms of each molecule and the lowest path's saddles were relaxed in ωB97X-D3(BJ), in def2-TZVP with def2-SVP on C and H. So were that path's intermediates, and the reactants' complex and the deepest one where the potential binds them by over 34 kJ/mol, in one whole spin. That functional also gave the harmonic vibrations (by finite differences), the dipoles, the Mayer bond orders and the Hirshfeld charges, whose free atoms are spherical, spin-restricted Hartree–Fock ones.", "energies": "Single points on those structures in def2-TZVPD, with no counterpoise correction. ωB97M-V is the main method, and each molecule has the spin that is lowest in it. Open shells are unrestricted, and so is a singlet saddle, pair's complex or molecule with a partly filled d shell, where ωB97X-D3(BJ) finds that lower. Those states were tested for stability only in that functional, from which the others start. The d⁰ molecules of Cr, Ru and Os were tested too, unless a doubt says otherwise, but are taken as open shells only where all four functionals prefer that by 8 kJ/mol or more, since exact exchange favours it. Other singlet molecules are restricted and untested. r²SCAN has no exact exchange, and usually puts barriers too low. Spin–orbit coupling is left out, but for the levels of free O, OH and halogen atoms, which are from separate first-order PBE0 runs in our DFT code.", "thermal_terms": "Ideal gases at 1 bar, of rigid rotors with unscaled harmonic vibrations, each in one conformer. The entropy of modes under about 100 cm⁻¹ is damped by Grimme's formula. All the methods share these terms.", "rates": "Transition-state theory from the free reactants over each saddle, with Eckart's tunnelling. That is in series with their meeting, as hard spheres 5 Å across, and with the products' parting, by detailed balance with such a meeting (or for a single product, with its falling apart at kT/h). They're forward rates, in the limit of high pressure, with any complex in a steady state. An error of 10 kJ/mol changes one eightfold at 300 °C. The shared entropies' error can be tenfold too, and isn't in the spread."}, "known_errors": ["Against measurements on small molecules, ωB97M-V missed three of our five marks. Its reaction enthalpies are off by 7 kJ/mol on average (8%) in 27 cases with no transition metal, which passed, and by 20 (24%) in 14 with one, which missed. Its 16 rates of abstraction are off threefold on average, which passed. Its 12 other rates are off twentyfold, and their changes between like cases by 106%, which missed. The worst are its only two of transition metals: Ti(NMe2)4 with NH3 is ten million times too slow, for no known reason, and Fe(CO)4 with H2, which changes spin, 20,000 times too fast. Its 20 activation energies are off by 7 kJ/mol (42%), which missed. In that order CCSD(T), which lacks that Ti case, is off by 6%, 16%, elevenfold, eightfold and 21%. Four more cases have no calculated rate. Nearly all the rates are of silanes and germanes, and none is of Mo, W, Ru, Rh or Ir, nor of an exchange between centres, a silylation, an addition to an oxo or a transfer of O.", "In 47 random cases with a rate, most of them small, a separate search from other random starts gave one over ten times higher in 1 (2%), by 300,000 times, and over ten times lower in 2.", "DFT refines only the potential's lowest saddle for a stage, unless that fails. "], "molecules": {"Ta((CH3)3CN)(N(CH3)2)3": {"spin": "singlet", "reacting_bonds": ["Ta–N 2.00 Å, order 1.06"], "charges_e": ["Ta +0.67"], "dipole_D": 1.52, "symmetry_number": 3}, "AlH3": {"spin": "singlet", "reacting_bonds": ["Al–H 1.59 Å, order 0.95"], "charges_e": ["Al +0.49"], "dipole_D": 0.0, "symmetry_number": 6}, "TaH((CH3)3CN)(N(CH3)2)2": {"spin": "singlet", "reacting_bonds": ["Ta–H 1.82 Å, order 0.98"], "charges_e": ["Ta +0.59"], "dipole_D": 2.71, "symmetry_number": 1}, "AlH2(N(CH3)2)": {"spin": "singlet", "reacting_bonds": ["Al–N 1.77 Å, order 1.20"], "charges_e": ["Al +0.49"], "dipole_D": 1.06, "symmetry_number": 2}}, "reaction_enthalpy_at_298_K_kJ_mol": {"ωB97M-V": -9.5, "PW6B95-D3(BJ)": -6.0, "PBE0-D3(BJ)": -7.1, "r²SCAN-D4": -9.3, "range": "3.5 kJ/mol, of values near zero", "signs": "agree"}, "of_which_zero_point_kJ_mol": 5.8, "reaction_entropy_at_298_K_J_mol_K": 37.3, "ωB97M-V_reaction_free_energy_at_1_bar_kJ_mol": {"100 °C": -23.9, "200 °C": -28.5, "300 °C": -33.1, "400 °C": -37.8}, "paths": [{"whole_spin": "singlet", "tries": 124, "path": "The lowest found. A lower one may exist.", "stages": [{"no_barrier": "On the potential the free reactants can fall together into an intermediate with both the old and the new bonds with no barrier. ωB97X-D3(BJ) single points at 18 places on that approach, from +10 to -173 kJ/mol over those molecules in their lowest spins, show none over 4 kJ/mol, though one between two of them wouldn't show, and that functional and basis tend to bind more than ωB97M-V does."}, {"saddle_between": "an intermediate with both the old and the new bonds and the products' complex, by descents on the potential, whose saddle is like this one", "imaginary_mode_cm-1": "215i", "enthalpy_over_the_free_reactants_at_298_K_kJ_mol": {"ωB97M-V": -117.8, "PW6B95-D3(BJ)": -124.6, "PBE0-D3(BJ)": -122.3, "r²SCAN-D4": -120.7, "range": "6.8 kJ/mol, 6% of their mean size", "signs": "agree"}, "of_which_zero_point_kJ_mol": 15.8, "entropy_at_298_K_J_mol_K": -179.9, "parting": ["Ta–N 2.25 Å, order 0.49", "Al–H 1.93 Å, order 0.30"], "forming": ["Ta–H 1.86 Å, order 0.67", "Al–N 1.93 Å, order 0.69"], "other_bonds_between_the_two": ["Ta–Al 2.74 Å, order 0.27", "N–Al 2.47 Å, order 0.27"], "charge_on_the_first_reactants_atoms_e": 0.15, "structure_Å": "Ta 0.00 0.00 0.00; C -2.01 2.27 -2.14; H -1.84 2.92 -1.26; H -2.49 2.87 -2.93; H -2.69 1.47 -1.84; C -0.67 1.69 -2.63; C 0.28 2.82 -3.03; H 1.25 2.40 -3.35; H 0.46 3.49 -2.18; H -0.14 3.41 -3.86; C -0.93 0.75 -3.81; H -1.58 -0.09 -3.51; H -1.41 1.28 -4.64; H 0.02 0.33 -4.19; N -0.10 0.94 -1.52; C 3.07 0.62 -0.12; H 2.67 1.50 -0.64; H 4.07 0.40 -0.53; H 3.18 0.86 0.95; N 2.16 -0.52 -0.31; C 2.66 -1.73 0.34; H 3.65 -2.02 -0.05; H 2.77 -1.58 1.44; H 1.97 -2.56 0.16; C -2.43 -0.64 1.82; H -3.41 -0.12 1.79; H -1.79 -0.09 2.52; H -2.61 -1.65 2.22; N -1.83 -0.68 0.50; C -2.70 -1.34 -0.46; H -2.90 -2.39 -0.17; H -2.24 -1.35 -1.46; H -3.67 -0.82 -0.54; C 0.55 2.50 1.78; H -0.06 2.86 2.63; H 1.59 2.83 1.96; H 0.19 2.99 0.86; N 0.47 1.06 1.64; C 0.94 0.34 2.80; H 0.34 0.58 3.70; H 2.00 0.56 3.04; H 0.85 -0.75 2.65; Al 1.56 -0.80 -2.11; H 2.20 0.30 -3.07; H 1.70 -2.28 -2.71; H 0.18 -1.56 -1.00"}], "lowest_complexes_found": [{"what": "the products' complex", "enthalpy_over_the_free_reactants_at_298_K_kJ_mol": {"ωB97M-V": -183.2, "PW6B95-D3(BJ)": -177.9, "PBE0-D3(BJ)": -179.4, "r²SCAN-D4": -181.7, "range": "5.3 kJ/mol, 3% of their mean size", "signs": "agree"}, "entropy_at_298_K_J_mol_K": -184.2, "parting": ["Ta–N 2.26 Å, order 0.49", "Al–H 3.85 Å, order 0.00"], "forming": ["Ta–H 1.81 Å, order 1.00", "Al–N 1.95 Å, order 0.62"], "other_bonds_between_the_two": ["Ta–Al 2.89 Å, order 0.13", "N–Al 1.91 Å, order 0.72"], "charge_on_the_first_reactants_atoms_e": 0.23}, {"what": "the reactants' complex", "enthalpy_over_the_free_reactants_at_298_K_kJ_mol": {"ωB97M-V": -169.2, "PW6B95-D3(BJ)": -174.7, "PBE0-D3(BJ)": -174.6, "r²SCAN-D4": -177.8, "range": "8.6 kJ/mol, 5% of their mean size", "signs": "agree"}, "entropy_at_298_K_J_mol_K": -166.2, "parting": ["Ta–N 1.98 Å, order 1.19", "Al–H 1.68 Å, order 0.58"], "forming": ["Ta–H 2.08 Å, order 0.36", "Al–N 3.74 Å, order 0.00"], "other_bonds_between_the_two": ["Ta–Al 2.87 Å, order 0.28", "N–Al 1.89 Å, order 0.75"], "charge_on_the_first_reactants_atoms_e": 0.23}, {"what": "an intermediate with both the old and the new bonds", "enthalpy_over_the_free_reactants_at_298_K_kJ_mol": {"ωB97M-V": -154.0, "PW6B95-D3(BJ)": -156.6, "PBE0-D3(BJ)": -157.1, "r²SCAN-D4": -157.5, "range": "3.5 kJ/mol, 2% of their mean size", "signs": "agree"}, "entropy_at_298_K_J_mol_K": -165.5, "parting": ["Ta–N 2.18 Å, order 0.59", "Al–H 1.65 Å, order 0.62"], "forming": ["Ta–H 2.18 Å, order 0.27", "Al–N 1.94 Å, order 0.65"], "other_bonds_between_the_two": ["Ta–Al 3.00 Å, order 0.16"], "charge_on_the_first_reactants_atoms_e": 0.18}]}], "rates": {"°C": [100, 200, 300, 400], "log10_rate_constant_cm3_per_molecule_and_s": {"ωB97M-V": [-9.4, -9.3, -9.3, -9.3], "PW6B95-D3(BJ)": [-9.4, -9.3, -9.3, -9.3], "PBE0-D3(BJ)": [-9.4, -9.3, -9.3, -9.3], "r²SCAN-D4": [-9.4, -9.3, -9.3, -9.3], "range": [0.0, 0.0, 0.0, 0.0]}, "ωB97M-V_log10_chance_per_collision": [0.0, 0.0, 0.0, 0.0], "ωB97M-V_limited_at_300_°C_by": "the reactants' meeting, so this is only a ceiling, and the need to line up can make the real rate far lower", "ωB97M-V_tunnelling_factor_at_the_highest_saddle": [1.0, 1.0, 1.0, 1.0]}, "doubts": ["Some of these results are doubtful; see the notes after them."], "notes_on_the_results": {"doubts": ["Its highest saddle lies below the free reactants in electronic energy, where transition-state theory overstates the rate.", "At 100 °C and 1 bar a complex's free energy in ωB97M-V is 91 kJ/mol under both the free reactants' and the products'. So once collisions have cooled it the pair can be held there, and the products may come far more slowly than this rate, which counts only free reactants."]}, "run_times": ["search over shapes, conformers and spins, with the learned potential OrbMol-v2, 2 runs (34 to 42 atoms): 93 to 234 s each on 16 vCPUs (AMD EPYC, Intel Xeon).", "ωB97X-D3(BJ) relaxations and vibrations, and single points in four functionals, in PySCF (42 atoms): 6,239 s on 32 vCPUs (AMD EPYC).", "search over shapes, conformers and spins, with the learned potential OrbMol-v2, 2 runs (4 to 12 atoms): 13 to 33 s each on 4 vCPUs (AMD EPYC, Intel Xeon).", "ωB97X-D3(BJ) relaxations and vibrations, and single points in four functionals, in PySCF, 2 runs (4 to 12 atoms): 15 to 282 s each on 4 vCPUs (AMD EPYC).", "ωB97X-D3(BJ) relaxations and vibrations, and single points in four functionals, in PySCF (34 atoms): 4,123 s on 16 vCPUs (AMD EPYC).", "search for a reaction's path, with the learned potential OrbMol-v2 (46 atoms): 4,564 s on 16 vCPUs (AMD EPYC).", "ωB97X-D3(BJ) single points along a path, in PySCF (46 atoms): 1,024 s on 32 vCPUs (AMD EPYC).", "ωB97X-D3(BJ) saddle search and vibrations, and single points in four functionals, in PySCF (46 atoms): 9,001 s on 32 vCPUs (AMD EPYC).", "ωB97X-D3(BJ) relaxation of a complex, its vibrations, and single points in four functionals, in PySCF, 3 runs (46 atoms): 8,525 to 9,912 s each on 32 vCPUs (AMD EPYC)."]}